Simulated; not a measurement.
{"formula": "Mg2VGa3", "space_group": "Cmcm", "property": "plasma frequency and Fermi velocity", "method": {"name": "r²SCAN", "program": "The DFT code and BoltzTraP2 26.3.1", "known_error": "In our tests on 28 metals, its plasma frequencies missed the measured ones by 13% in the median and were mostly too high, most of all in the magnets Fe and FeSn, at 1.7 and 2.6 times the measured."}, "notes": ["BoltzTraP2 interpolated the bands from 1504 irreducible k-points. The sums over the Fermi surface are at 300 K, without spin–orbit coupling. The plasma frequency is Drude's, unscreened. All electrons are taken to have one mean free path λ, which isn't calculated. Correlations that make electrons heavier are left out.", "These are the figures of the magnetic order that is given, and can change much with that order.", "The remaining notes are on the crystal's structure and ground state.", "r²SCAN can give a metal moments that are too large, or that the real one lacks, and can choose the wrong order."], "values": {"plasma_frequency_eV": 3.18, "rms_fermi_velocity_1e5_m_per_s": 4.21, "resistivity_times_mean_free_path_1e-16_ohm_m2": 22.6, "lowest_plasma_frequency_eV": 2.02, "highest_plasma_frequency_eV": 4.39, "resistivity_times_mean_free_path_along_best_axis_1e-16_ohm_m2": 13.2, "resistivity_times_mean_free_path_along_worst_axis_1e-16_ohm_m2": 46.0}, "structure": {"cell": {"a": 5.401, "b": 8.997, "c": 8.6}, "sites": [["Mg", "8f", 0, 0.323, 0.0684], ["V", "4c", 0, 0.8378, 0.25], ["Ga", "4a", 0, 0, 0], ["Ga", "8g", 0.2373, 0.5881, 0.25]], "relaxed_in": "r²SCAN", "starting_structure": "a guess, made by putting other elements into another crystal's structure, and relaxing or resizing it with learned potentials"}, "ground_state": {"method": "r²SCAN", "program": "dft", "energy_above_hull_meV_per_atom": 9, "magnetic_order": "antiferromagnetic"}, "notes_on_the_results": {"notes": ["The plasma frequency is 4.39 eV along a, 2.65 along c and 2.02 along b, with a root mean square of 3.18. On their own k-mesh, these sums have 0.38 states per eV and atom at the Fermi level.", "The resistivity times λ is 13.2 × 10⁻¹⁶ Ω m² along a, 28.5 along c and 46.0 along b, with a harmonic mean of 22.6."]}, "run_times": {"this_property": ["r²SCAN single point with band energies, 11 runs (24 atoms, 240 k-points, spin-polarised): from 47 s (bands at 48 k-points) to 2.8 min (bands at 594 k-points) on 16 vCPUs (AMD EPYC), summing to 22 min.", "BoltzTraP2, band interpolation and Boltzmann transport, 5 runs (24 atoms): from 4 s (14 bands, 48 irreducible k-points) to 18 s (16 bands, 1,504 irreducible k-points) on 4 vCPUs (AMD EPYC), summing to 39 s.", "Together these used 5.9 vCPU-hours."]}}